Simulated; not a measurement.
{"series": "Adsorption of AlMe3 on hydroxylated (0001) faces of semiconductors", "what_changes": "the compound", "about": "These values are gathered from the members' own records, and the series may have further members that aren't given here. A pair of members is compared in the methods that have both. The methods disagree on it if two put it in opposite orders, each by more than any stated margin, and it's otherwise too close to tell if one is within that margin. Signs are counted likewise. A percentage is null where the mean size is within the margin. Agreement between methods doesn't show that they're right.", "quantities": [{"quantity": "adsorption energy, in eV", "methods_and_checks": ["Plane-wave PAW DFT, with one adsorbate in a periodic slab's cell. A learned potential proposed the poses, r²SCAN+rVV10 relaxed the best, and the other functionals took its lowest structure, which they relaxed again on metals and left as it was elsewhere, so another form may be lower in them. Each value is for the lowest structure found in which the adsorbate stays whole, counted from the clean slab and the free adsorbate, and is negative for binding. A member that reacted in every start, or in effect in its lowest structure, is missing. Reactions weren't searched for and no barrier was calculated, so a member with no remark on a lower product may be only metastable too. Members can also differ in their cell, as each one's coverage shows, and unlike surfaces in their slab's thickness and in how fully they're ended."], "members": [{"member": "4H-SiC(0001), with one OH on each top Si atom", "note": "1.0 per nm²; Al bonded to the surface's O at 2.06 Å; counted from the monomer, though its vapour can be largely dimers; its class is unchecked against measurements", "r²SCAN+rVV10": -0.83, "rev-vdW-DF2": -0.64, "RPBE-D3": -0.57, "HSE06-D3": -0.82, "ωB97M-V": -0.82}, {"member": "AlN(0001), with OH on three in four of the top Al atoms and H₂O on the rest", "note": "1.0 per nm²; Al bonded to the surface's O at 1.93 Å; counted from a metastable form of the clean slab; counted from the monomer, though its vapour can be largely dimers; its class is unchecked against measurements", "r²SCAN+rVV10": -1.38, "rev-vdW-DF2": -1.15, "RPBE-D3": -1.01, "HSE06-D3": -1.39, "ωB97M-V": -1.3}, {"member": "GaN(0001), with OH on three in four of the top Ga atoms and H₂O on the rest", "note": "1.0 per nm²; Al bonded to the surface's O at 1.91 Å; counted from a metastable form of the clean slab; counted from the monomer, though its vapour can be largely dimers; the search also met a lower product of a reaction, at -1.40 eV in r²SCAN+rVV10; that product may have a partly filled band, so its energy may depend more than usual on the coverage; its class is unchecked against measurements; its own record has a doubt", "r²SCAN+rVV10": -1.35, "rev-vdW-DF2": -1.08, "RPBE-D3": -0.96, "HSE06-D3": -1.37, "ωB97M-V": -1.27}, {"member": "hydroxylated wurtzite ZnO(0001), with 5.6 bridging OH per nm²", "note": "0.9 per nm²; Al bonded to the surface's O at 1.86 Å, with 2 Al–C bonds much stretched, with 5 Zn–O bonds of the slab opened; counted from the monomer, though its vapour can be largely dimers; the search also met a lower product of a reaction, at -3.37 eV in r²SCAN+rVV10; its class is unchecked against measurements; its own record has a doubt", "r²SCAN+rVV10": -2.31, "rev-vdW-DF2": -1.93, "RPBE-D3": -2.37, "HSE06-D3": -2.34, "ωB97M-V": -2.26}], "agreement": {"margin": 0.05, "all methods": {"on_each_member's_sign": {"agree": 4, "disagree": 0}, "on_each_pair's_order": {"agree": 5, "disagree": 0, "too_close_to_tell": 1}}, "rev-vdW-DF2 against r²SCAN+rVV10": {"on_each_member's_sign": {"agree": 4, "disagree": 0}, "on_each_pair's_order": {"agree": 5, "disagree": 0, "too_close_to_tell": 1}, "mean_difference": 0.268, "mean_absolute_difference_as_percent_of_the_mean_size": 18.2, "mean_absolute_difference_in_changes_between_members_as_percent_of_their_mean_size": 13.6}, "RPBE-D3 against r²SCAN+rVV10": {"on_each_member's_sign": {"agree": 4, "disagree": 0}, "on_each_pair's_order": {"agree": 5, "disagree": 0, "too_close_to_tell": 1}, "mean_difference": 0.24, "mean_absolute_difference_as_percent_of_the_mean_size": 18.4, "mean_absolute_difference_in_changes_between_members_as_percent_of_their_mean_size": 32.7}, "HSE06-D3 against r²SCAN+rVV10": {"on_each_member's_sign": {"agree": 4, "disagree": 0}, "on_each_pair's_order": {"agree": 5, "disagree": 0, "too_close_to_tell": 1}, "mean_difference": -0.0125, "mean_absolute_difference_as_percent_of_the_mean_size": 1.2, "mean_absolute_difference_in_changes_between_members_as_percent_of_their_mean_size": 2.9}, "ωB97M-V against r²SCAN+rVV10": {"on_each_member's_sign": {"agree": 4, "disagree": 0}, "on_each_pair's_order": {"agree": 5, "disagree": 0, "too_close_to_tell": 1}, "mean_difference": 0.055, "mean_absolute_difference_as_percent_of_the_mean_size": 3.7, "mean_absolute_difference_in_changes_between_members_as_percent_of_their_mean_size": 5.4}}}]}